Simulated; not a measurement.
{"formula": "La5Si2C2", "space_group": "Pbam", "property": "magnetic ground state among collinear orders", "method": {"name": "r²SCAN", "program": "dft", "known_error": "On metals with no moment on V to Ni or in an f shell in our tests, it told rightly whether a magnet has a net moment or is an antiferromagnet in 4 of 7, gave moments to 7 of 18 that have no magnetic order, and made weak magnets' moments several times too large. Its competing phases and elements may have used any of our builds. Put on one zero, their energies agreed within 0.13 meV per atom in nine of ten, but about one magnetic run in fifty ended in another state."}, "notes": ["The moments are spins alone, and a site's is that within a sphere whose radius is about 0.4 of its atom's shortest bond.", "A label such as La1 counts that element's sites, in the structure's order.", "r²SCAN can give a metal moments that are too large, or that the real one lacks, and can choose the wrong order."], "caution": "Some of these results are doubtful; see the notes after them.", "structure": {"cell": {"a": 8.196, "b": 12.954, "c": 4.314}, "sites": [["La", "2a", 0, 0, 0], ["La", "4g", 0.1785, 0.2883, 0], ["La", "4h", 0.1655, 0.5625, 0.5], ["Si", "4h", 0.0399, 0.8286, 0.5], ["C", "4g", 0.0425, 0.4542, 0]], "relaxed_in": "r²SCAN", "starting_structure": "a guess, made by putting other elements into another crystal's structure, and relaxing or resizing it with learned potentials"}, "values": {"magnetic_order": "antiferromagnetic", "kind_of_order_is_decided_in_this_method": true, "net_moment_μB_per_formula_unit": 0.0, "site_moments_μB": {"La1": [0.15, -0.15], "La3": [0.05, -0.05]}, "list_of_orders": [{"order": "spins opposed in none of the La1–La1 pairs at 4.31 Å and half at 7.66 Å", "energy_meV_per_magnetic_atom": -6.7}, {"order": "the ground state's order (spins opposed in none of the La1–La1 pairs at 4.31 Å and all at 7.66 Å)", "energy_meV_per_magnetic_atom": -6.6}, {"order": "spins opposed in all of the La1–La1 pairs at 4.31 Å and all at 7.66 Å", "energy_meV_per_magnetic_atom": -2.4}, {"order": "spins opposed in all of the La1–La1 pairs at 4.31 Å and half at 7.66 Å", "energy_meV_per_magnetic_atom": -1.1}, {"order": "parallel spins", "energy_meV_per_magnetic_atom": 0}]}, "ground_state": {"method": "r²SCAN", "program": "dft", "energy_above_hull_meV_per_atom": 0}, "notes_on_the_results": {"notes": ["By their coarse meshes of k-points, the list's energies can be several meV off.", "Spins are parallel out to 4.31 Å, and opposed in all of the La1–La1 pairs at 7.66 Å and in none at 8.20 Å. The spins form alternating (010) layers, 6.5 Å apart.", "This is the lowest state found from seven collinear starts. The list's distances and energies, per magnetic atom, are from rougher runs with fewer k-points, on the structure relaxed from parallel spins. With the full k-points, and relaxed only where that promised a gain, this state lies 8.4 meV per magnetic atom below parallel spins. Relaxing this order promised next to no gain, so its structure is the one to which the parallel start relaxed. The list leaves out further states, from +1.1 up. The atoms that count as magnetic here are 1/5 of the La."]}}